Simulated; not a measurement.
{"reaction": "Al(C2H5)2(CH3) + Zn(C2H5)2 → Al(C2H5)3 + Zn(C2H5)(CH3)", "what": "Exchange of ligands in the gas: CH3 on Al changes places with C2H5 on the Zn of Zn(C2H5)2.", "about": "One reaction of two uncharged molecules in the gas. The first is a precursor for atomic layer or chemical vapour deposition, a fragment of one or the product of its earlier exchanges, and the other a co-reactant, etchant, by-product or radical that it may meet. Such reactions run where doses overlap, and are only analogues of those on a surface. The reaction was listed by rule, so the same pair may react faster in another way, and its molecules may never have been made. Each is taken as a monomer, though some, such as BH3 and many of Al's, dimerise. Formulas show which atoms are joined, and no multiple bonds.", "method": {"program": "PySCF 2.15.1, in Gaussian basis sets with density fitting. Elements beyond Kr have scalar-relativistic core potentials, and lighter ones no relativity.", "search": "The learned potential OrbMol-v2 searched each molecule's shapes, conformers and spins. It sought the path from random guesses with the bonds half made, and by drawing the free molecules together, and followed each saddle down on both sides. Isomers of one complex are taken to interconvert freely.", "structures": "The lowest few forms of each molecule and the lowest path's saddles were relaxed in ωB97X-D3(BJ), in def2-TZVP with def2-SVP on C and H. So were that path's intermediates, and the reactants' complex and the deepest one where the potential binds them by over 34 kJ/mol, in one whole spin. That functional also gave the harmonic vibrations (by finite differences), the dipoles, the Mayer bond orders and the Hirshfeld charges, whose free atoms are spherical, spin-restricted Hartree–Fock ones.", "energies": "Single points on those structures in def2-TZVPD, with no counterpoise correction. ωB97M-V is the main method, and each molecule has the spin that is lowest in it. Open shells are unrestricted, and so is a singlet saddle, pair's complex or molecule with a partly filled d shell, where ωB97X-D3(BJ) finds that lower. Those states were tested for stability only in that functional, from which the others start. The d⁰ molecules of Cr, Ru and Os were tested too, unless a doubt says otherwise, but are taken as open shells only where all four functionals prefer that by 8 kJ/mol or more, since exact exchange favours it. Other singlet molecules are restricted and untested. r²SCAN has no exact exchange, and usually puts barriers too low. Spin–orbit coupling is left out, but for the levels of free O, OH and halogen atoms, which are from separate first-order PBE0 runs in our DFT code.", "CCSD(T)": "On restricted Hartree–Fock orbitals with a frozen core, in def2-TZVPP, plus MP2's change on going to def2-QZVPP. It isn't extrapolated to a complete basis. Transition metals' outer s and p shells, and the d shells of Ga to Br and In to I, are correlated in these valence bases with no counterpoise correction, which overbinds their saddles and complexes (by up to 26 kJ/mol, or 39%, in a few tests in MP2).", "thermal_terms": "Ideal gases at 1 bar, of rigid rotors with unscaled harmonic vibrations, each in one conformer. The entropy of modes under about 100 cm⁻¹ is damped by Grimme's formula. All the methods share these terms."}, "known_errors": ["Against measurements on small molecules, ωB97M-V missed three of our five marks. Its reaction enthalpies are off by 7 kJ/mol on average (8%) in 27 cases with no transition metal, which passed, and by 20 (24%) in 14 with one, which missed. Its 16 rates of abstraction are off threefold on average, which passed. Its 12 other rates are off twentyfold, and their changes between like cases by 106%, which missed. The worst are its only two of transition metals: Ti(NMe2)4 with NH3 is ten million times too slow, for no known reason, and Fe(CO)4 with H2, which changes spin, 20,000 times too fast. Its 20 activation energies are off by 7 kJ/mol (42%), which missed. In that order CCSD(T), which lacks that Ti case, is off by 6%, 16%, elevenfold, eightfold and 21%. Four more cases have no calculated rate. Nearly all the rates are of silanes and germanes, and none is of Mo, W, Ru, Rh or Ir, nor of an exchange between centres, a silylation, an addition to an oxo or a transfer of O.", "In 47 random cases with a rate, most of them small, a separate search from other random starts gave one over ten times higher in 1 (2%), by 300,000 times, and over ten times lower in 2.", "DFT refines only the potential's lowest saddle for a stage, unless that fails. "], "molecules": {"Al(C2H5)2(CH3)": {"spin": "singlet", "reacting_bonds": ["Al–C 1.96 Å, order 1.08"], "charges_e": ["Al +0.58"], "dipole_D": 0.1, "symmetry_number": 1}, "Zn(C2H5)2": {"spin": "singlet", "reacting_bonds": ["Zn–C 1.96 Å, order 0.97"], "charges_e": ["Zn +0.48"], "dipole_D": 0.13, "symmetry_number": 2}, "Al(C2H5)3": {"spin": "singlet", "reacting_bonds": ["Al–C 1.96 Å, order 1.03"], "charges_e": ["Al +0.57"], "dipole_D": 0.0, "symmetry_number": 3}, "Zn(C2H5)(CH3)": {"spin": "singlet", "reacting_bonds": ["Zn–C 1.94 Å, order 1.01"], "charges_e": ["Zn +0.48"], "dipole_D": 0.09, "symmetry_number": 1}}, "reaction_enthalpy_at_298_K_kJ_mol": {"ωB97M-V": -3.2, "PW6B95-D3(BJ)": -2.5, "PBE0-D3(BJ)": -2.5, "r²SCAN-D4": -1.6, "CCSD(T)": -0.7, "range": "2.5 kJ/mol, of values near zero", "signs": "too near zero to tell"}, "of_which_zero_point_kJ_mol": -0.3, "reaction_entropy_at_298_K_J_mol_K": -9.0, "ωB97M-V_reaction_free_energy_at_1_bar_kJ_mol": {"100 °C": 0.2, "200 °C": 1.2, "300 °C": 2.2, "400 °C": 3.2}, "paths": [{"whole_spin": "singlet", "tries": 308, "path": "The lowest found, which DFT didn't confirm whole, so it has no rate. A lower one may exist.", "stages": [{"no_saddle_in_DFT": "The potential has one between the reactants' complex and the products' complex. DFT converged no saddle from it.", "electronic_energy_of_the_potentials_saddle_over_the_free_reactants_kJ_mol": {"ωB97M-V": -61.6, "PW6B95-D3(BJ)": -67.2, "PBE0-D3(BJ)": -64.6, "r²SCAN-D4": -67.3, "range": "5.7 kJ/mol, 9% of their mean size", "signs": "agree"}}], "lowest_complexes_found": [{"what": "the products' complex", "enthalpy_over_the_free_reactants_at_298_K_kJ_mol": {"ωB97M-V": -50.2, "PW6B95-D3(BJ)": -52.4, "PBE0-D3(BJ)": -55.1, "r²SCAN-D4": -57.7, "range": "7.5 kJ/mol, 14% of their mean size", "signs": "agree"}, "entropy_at_298_K_J_mol_K": -206.1, "parting": ["Al–C 2.17 Å, order 0.51", "Zn–C 3.72 Å, order 0.00"], "forming": ["Al–C 1.97 Å, order 1.07", "Zn–C 2.12 Å, order 0.62"], "other_bonds_between_the_two": ["C–Zn 2.20 Å, order 0.46"], "charge_on_the_first_reactants_atoms_e": -0.03}, {"what": "the reactants' complex", "enthalpy_over_the_free_reactants_at_298_K_kJ_mol": {"ωB97M-V": -44.1, "PW6B95-D3(BJ)": -50.2, "PBE0-D3(BJ)": -47.8, "r²SCAN-D4": -49.6, "range": "6.1 kJ/mol, 13% of their mean size", "signs": "agree"}, "entropy_at_298_K_J_mol_K": -193.6, "parting": ["Al–C 2.00 Å, order 1.01", "Zn–C 2.05 Å, order 0.74"], "forming": ["Al–C 2.29 Å, order 0.32", "Zn–C 2.74 Å, order 0.09"], "charge_on_the_first_reactants_atoms_e": -0.17}]}], "run_times": ["search over shapes, conformers and spins, with the learned potential OrbMol-v2, 4 runs (12 to 22 atoms): 16 to 98 s each on 4 vCPUs (AMD EPYC, Intel Xeon).", "ωB97X-D3(BJ) relaxations and vibrations, and single points in four functionals, in PySCF, 3 runs (15 to 22 atoms): 303 to 856 s each on 8 vCPUs (AMD EPYC).", "ωB97X-D3(BJ) relaxations and vibrations, and single points in four functionals, in PySCF (12 atoms): 303 s on 4 vCPUs (Intel Xeon).", "search for a reaction's path, with the learned potential OrbMol-v2, 2 runs (34 atoms): 3,405 to 3,558 s each on 16 vCPUs (AMD EPYC).", "ωB97X-D3(BJ) saddle search and vibrations, and single points in four functionals, in PySCF (34 atoms): 23,796 s on 16 vCPUs (AMD EPYC).", "ωB97X-D3(BJ) relaxation of a complex, its vibrations, and single points in four functionals, in PySCF, 2 runs (34 atoms): 5,348 to 5,594 s each on 16 vCPUs (AMD EPYC).", "CCSD(T) in a triple-zeta basis, and MP2 in that and a quadruple-zeta one, in PySCF, 2 runs (15 to 19 atoms): 1,568 to 1,734 s each on 16 vCPUs (AMD EPYC).", "CCSD(T) in a triple-zeta basis, and MP2 in that and a quadruple-zeta one, in PySCF (22 atoms): 1,993 s on 32 vCPUs (AMD EPYC).", "CCSD(T) in a triple-zeta basis, and MP2 in that and a quadruple-zeta one, in PySCF (12 atoms): 575 s on 8 vCPUs (AMD EPYC)."]}